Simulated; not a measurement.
{"formula": "Sr3WN4", "space_group": "C2/c", "property": "Bader charges", "method": {"name": "r²SCAN, with Bader's analysis of the density", "program": "our DFT code", "known_error": "In our tests on over 100 crystals, our DFT code's and VASP's mean charges of an element differed by 0.01 e in the median, and by about 0.3 e at most, in perchlorates, where our DFT code's match a calculation with all the electrons."}, "notes": ["Sites are numbered by element in the order of the structure's list, and are given only where an element's atoms differ by 0.05 e or more.", "A Bader charge is not an oxidation state: in a salt it's usually smaller, and in an alloy it also counts how the atoms share the space.", "Our own script averages the atoms' charges, and gives any maximum of the density on a bond between two like atoms of a non-metal or metalloid to those atoms.", "The values leave out spin–orbit coupling.", "The remaining notes are on the crystal's structure and ground state.", "The gap in r²SCAN is typically 20 to 30% too narrow, by our tests."], "values": {"mean_charges_e": {"Sr": 1.51, "W": 2.26, "N": -1.69}, "charges_of_unlike_sites_e": {"W1": 2.3, "W2": 2.24, "N1": -1.68, "N2": -1.73, "N3": -1.73, "N4": -1.67, "N5": -1.71, "N6": -1.66}, "mean_basin_volumes_Å3": {"Sr": 19.0, "W": 12.7, "N": 20.4}}, "structure": {"cell": {"a": 17.885, "b": 10.337, "c": 9.929, "beta": 98.07}, "sites": [["Sr", "4e", 0, 0.0151, 0.25], ["Sr", "8f", 0.0222, 0.3388, 0.5887], ["Sr", "8f", 0.1534, 0.2342, 0.0999], ["Sr", "8f", 0.1774, 0.1287, 0.4536], ["Sr", "8f", 0.1858, 0.4653, 0.7996], ["W", "4e", 0, 0.3359, 0.25], ["W", "8f", 0.1756, 0.1478, 0.7883], ["N", "8f", 0.0508, 0.2237, 0.378], ["N", "8f", 0.0655, 0.4346, 0.1576], ["N", "8f", 0.0977, 0.2538, 0.836], ["N", "8f", 0.139, 0.0017, 0.692], ["N", "8f", 0.2348, 0.2464, 0.6842], ["N", "8f", 0.2394, 0.0943, 0.9436]], "relaxed_in": "r²SCAN", "starting_structure": "a guess, made by putting other elements into another crystal's structure, and relaxing or resizing it with learned potentials"}, "ground_state": {"method": "r²SCAN", "program": "our DFT code", "energy_above_hull_meV_per_atom": 0, "magnetic_order": "none"}, "run_times": {"this_property": ["Our DFT code, r²SCAN single point with Bader charges (48 atoms, 48 k-points): 68 s on 16 vCPUs (Intel Xeon)."]}}